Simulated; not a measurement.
{"formula": "YAl2CmO6", "space_group": "Imm2", "property": "effective masses", "method": {"name": "r²SCAN without spin–orbit coupling or phonons, as the bare bands' conductivity masses, averaged over each edge's carriers at 300 K", "program": "The DFT code and BoltzTraP2 26.3.1", "known_error": "We have no test on magnets or on bands as narrow as its electrons', whose masses depend strongly on the functional, and whose real carriers often hop as small polarons."}, "notes": ["A carrier's mass is the harmonic mean over directions.", "The distance to the next band is the least at one k-point, among the states within 0.1 eV of the edge.", "A density-of-states mass is that of one band with both spins which would hold as many carriers.", "The moments are held in their order, which a real crystal may have lost at 300 K. Another order, even of nearly the same energy, can halve or double a heavy mass.", "In reality an actinide's 5f bands are much changed by spin–orbit coupling and by correlation, which are left out, so the figures for any edge that is made of them are only a rough guide.", "The remaining notes are on the crystal's structure and ground state.", "Nearly all the compounds of Cm from which the hull is built are copies of like elements' compounds, so a missing competing phase is likelier than usual.", "The gap in r²SCAN is typically 20 to 30% too narrow, by our tests.", "With spin–orbit coupling a gap in r²SCAN is usually too narrow, so it needn't be nearer the real one than the gap without.", "r²SCAN can choose the wrong magnetic order, or give one to a crystal that really has none."], "caution": "The crystal's structure or ground state is in some doubt; see the notes after the results.", "structure": {"cell": {"a": 5.25, "b": 7.456, "c": 5.293}, "sites": [["Y", "2a", 0, 0, 0], ["Al", "4d", 0, 0.2504, 0.487], ["Cm", "2b", 0, 0.5, 0.98], ["O", "2a", 0, 0, 0.5722], ["O", "2b", 0, 0.5, 0.416], ["O", "8e", 0.2452, 0.2074, 0.2317]], "relaxed_in": "r²SCAN", "starting_structure": "a guess, made by putting other elements into another crystal's structure, with its cell estimated from like compounds, by learned potentials and a fit to DFT's volumes"}, "values": {"electron_mass_mₑ": 4.1, "electron_masses_by_direction_mₑ": {"along b": 2.5, "along a": 4.8, "along c": 8.4}, "electron_density_of_states_mass_mₑ": 1.9, "effective_density_of_conduction_states_at_300_K_per_cm3": 6.8e+19, "conduction_bottom_at": "Γ", "distance_to_the_next_conduction_band_of_its_spin_eV": 0.2, "distance_to_the_conduction_bottom_of_the_other_spin_eV": 0.08, "hole_mass_mₑ": 1.7, "hole_masses_by_direction_mₑ": {"along a": 1.4, "along c": 1.8, "along b": 1.9}, "hole_density_of_states_mass_mₑ": 1.0, "effective_density_of_valence_states_at_300_K_per_cm3": 2.5e+19, "valence_top_at": "Γ", "distance_to_the_next_valence_band_of_its_spin_eV": 0.15, "distance_to_the_valence_top_of_the_other_spin_eV": 1.01}, "ground_state": {"method": "r²SCAN", "program": "dft", "energy_above_hull_meV_per_atom": 19, "magnetic_order": "ferromagnetic", "kind_of_order_is_decided_in_this_method": false}, "notes_on_the_results": {"notes": ["The remaining notes are on the crystal's structure and ground state.", "The magnetic order is undecided, since the lowest states are too close to rank with confidence.", "The gap depends on the order: in r²SCAN and on the same k-points, another state, with opposed spins and no net moment, has a gap that is 0.42 eV wider."]}, "run_times": {"this_property": ["r²SCAN single point with band energies, 5 runs (10 atoms, 384 k-points, spin-polarised): from 15 s (bands at 110 k-points) to 65 s (bands at 320 k-points) on 16 vCPUs, summing to 3.7 min.", "BoltzTraP2, band interpolation and Boltzmann transport (10 atoms, 10 bands, 457 irreducible k-points): 15 s on 4 vCPUs (AMD EPYC).", "Together these used 60 vCPU-minutes."]}}